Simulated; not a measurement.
{"property": "nucleation of a metal on a surface: a small cluster, flat against heaped", "metal": "Ir", "atoms": 3, "substrate": "bare GaN(10-10)", "series": ["Ir clusters on bare GaN(10-10), by the number of atoms", "Clusters of 3 atoms on bare GaN(10-10), by the metal", "Clusters of 3 Ir atoms, by the substrate"], "slab": "The slab was cut from the bulk crystal, with 4 bilayers and a bare, relaxed back. The lowest 2 are held. Its cell has 96 atoms.", "method": "Plane-wave PAW DFT, with a dipole correction, a 2×2 k-mesh and 0.03 eV of Gaussian smearing, from which the energies are extrapolated to none. r²SCAN+rVV10 (cutoff 570 eV) chose the structures. PBEsol (510 eV) and rev-vdW-DF2 (510 eV) relaxed those again wherever they give a value, with no wider search. All are on r²SCAN+rVV10's lattice. In the DFT code each final energy had a search for lower electronic states with collinear spins, which doesn't try every magnetic order. There is no spin–orbit, zero-point or thermal term, and no vibrations were calculated. The free atom is in each method's lowest state, which needn't be the real atom's.", "search": "The learned potentials PET-MAD-S v1.6.0 and PET-OMat-S v1.0.0 (with D3) and a third one relaxed 390 random, grown and altered starts, and any that split or came within 4.3 Å of its periodic image was dropped. r²SCAN+rVV10 at 450 eV on a 1×1 k-mesh shifted off Γ began to relax 17 of their low structures, and went on with 3, of which 2 had the full settings. A potential also chose some of the relaxations' steps, but every structure here ends on DFT's own forces (at most 0.06 eV/Å, or 0.08 in the other relaxed methods).", "definitions": "A cluster is heaped if an atom sits on top of others, or stands over 1.2 Å above one and clearly further from the slab, so an upright one counts. Any other is called flat, and can be tilted, puckered or even three-dimensional. Either may be a saddle. One under which a bond of the slab has parted counts apart, as reacted. Reactions, alloying and defects weren't searched for. But for their difference, the energies are of the lower of flat and heaped, and a positive binding is a gain.", "known_errors": "This method missed our own marks against measurements. In r²SCAN+rVV10, dimers' binding on metals had a median error of 47% (0.09 eV; always guessing the measured median gives 34%), too strong in 6 of 14, with the right sign in 10 of 11 changes over 0.1 eV. Lone atoms' binding, nearly all on metals, had a median error of 26% (0.53 eV; always guessing the measured median gives 15%), too strong in 21 of 26, with the right sign in 48 of 62 changes over 0.1 eV. Whether the flat cluster of six is the lower gave the observed wetting in 50 of 59 pairs, and wrongly said 'wets' in 9 and 'does not wet' in 0, while guessing that metals alone are wetted gets 50. No nitride, silica or passivated face was among these. A search of twice the effort from another seed, on 25 random pairs of this sort, ended over 0.1 eV lower for 8 of 129 structures and as much higher for 1 (by at most 1.2 eV, or 11% of that one's binding against free atoms). It found 6 forms that the first hadn't, and missed 3. With a denser mesh (and a metal one layer thicker) or a wider sheet, the binding per atom of 12 clusters of four against free atoms moved by at most 0.09 eV (2%). Heaped less flat moved by at most 0.11 eV (10% of its mean size), but for one case whose new search missed the lowest heap, by 2.0 eV.", "energies_eV": {"heaped less flat, for the whole cluster (positive if flat is lower)": {"r²SCAN+rVV10": 0.94, "PBEsol": 1.17, "rev-vdW-DF2": 1.25}, "binding per atom, against lone adatoms": {"r²SCAN+rVV10": 1.37, "PBEsol": 1.61, "rev-vdW-DF2": 1.45}, "binding of the last atom, against a lone adatom": {"r²SCAN+rVV10": 2.08, "PBEsol": 2.45, "rev-vdW-DF2": 2.18}, "energy per atom over the bulk metal": {"r²SCAN+rVV10": 2.42, "PBEsol": 2.57, "rev-vdW-DF2": 2.3}, "binding per atom, against free atoms": {"r²SCAN+rVV10": 5.15, "PBEsol": 5.81, "rev-vdW-DF2": 5.41}}, "agreement_on_the_sign": {"heaped less flat, for the whole cluster (positive if flat is lower)": "all 3 methods agree", "binding per atom, against lone adatoms": "all 3 methods agree"}, "structures_in_r²SCAN+rVV10": {"surface_cell_ang": [[10.85, 0.0], [-4.94, 9.09]], "flat": {"shape": "a line", "raised_atoms": 0, "distances_between_neighbours_ang": [2.4, 2.4], "each_atom's_nearest_in_the_slab_ang": ["N 2.01", "N 2.04", "N 2.04"], "heights_over_the_clean_slab's_highest_atom_but_H_ang": [1.46, 1.63, 1.63], "largest_move_of_a_slab_atom_but_H_ang": 0.42, "bader_charge_e": -0.13, "atoms'_Hirshfeld_moments_muB": [0.8, 0.9, 0.9], "moment_of_the_cell_muB": 3.0, "highest_filled_and_lowest_empty_level_on_the_mesh_from_the_vacuum_eV": [-5.14, -4.38], "binding_within_the_cluster_lifted_off_and_frozen_eV": 7.08, "binding_of_that_frozen_cluster_to_the_slab_eV": 8.38, "distance_to_its_periodic_image_ang": 7.0, "atoms_from_its_middle_ang": ["Ir 0.00 0.00 -0.11", "Ir 2.11 1.14 0.06", "Ir -2.11 -1.14 0.06"], "nearest_slab_atoms_ang": ["N 0.59 -1.08 -1.70", "N 3.30 0.46 -1.45", "N -2.19 -2.51 -1.45", "Ga -0.96 1.77 -1.61", "Ga -3.64 0.27 -1.46", "Ga 1.76 3.20 -1.46", "Ga 1.66 0.32 -2.56", "Ga -1.17 -1.21 -2.56", "N -2.06 0.46 -2.61", "N 0.73 1.98 -2.61"]}, "heaped": {"shape": "planar", "raised_atoms": 1, "distances_between_neighbours_ang": [2.37, 2.37, 2.49], "each_atom's_nearest_in_the_slab_ang": ["N 2.05", "Ga 4.16", "N 2.05"], "heights_over_the_clean_slab's_highest_atom_but_H_ang": [1.9, 3.77, 1.9], "largest_move_of_a_slab_atom_but_H_ang": 0.29, "bader_charge_e": 0.0, "atoms'_Hirshfeld_moments_muB": [0.5, 1.8, 0.5], "moment_of_the_cell_muB": 3.0, "highest_filled_and_lowest_empty_level_on_the_mesh_from_the_vacuum_eV": [-5.18, -4.04], "binding_within_the_cluster_lifted_off_and_frozen_eV": 7.92, "binding_of_that_frozen_cluster_to_the_slab_eV": 6.59, "distance_to_its_periodic_image_ang": 8.7, "atoms_from_its_middle_ang": ["Ir 0.97 0.81 -0.62", "Ir 0.24 -0.44 1.25", "Ir -1.21 -0.38 -0.62"], "nearest_slab_atoms_ang": ["N 1.01 1.49 -2.56", "N -1.80 -0.04 -2.56", "Ga -0.82 -1.77 -2.54", "Ga 1.93 -0.28 -2.54", "Ga -0.68 1.25 -3.40"]}}, "lone_adatom": {"binding_against_the_free_atom_eV": {"r²SCAN+rVV10": 3.78, "PBEsol": 4.2, "rev-vdW-DF2": 3.96}, "in_r²SCAN+rVV10": {"each_atom's_nearest_in_the_slab_ang": ["N 1.89"], "heights_over_the_clean_slab's_highest_atom_but_H_ang": [1.55], "largest_move_of_a_slab_atom_but_H_ang": 0.4, "bader_charge_e": -0.05, "atoms'_Hirshfeld_moments_muB": [0.9], "moment_of_the_cell_muB": 1.0, "highest_filled_and_lowest_empty_level_on_the_mesh_from_the_vacuum_eV": [-5.25, -3.99]}}, "free_atom's_unpaired_electrons": {"r²SCAN+rVV10": 3.0, "PBEsol": 3.0, "rev-vdW-DF2": 3.0, "HSE06+D3(BJ)": 3.0}, "bulk_metal_cohesive_energy_eV": {"r²SCAN+rVV10": 7.58, "PBEsol": 8.38, "rev-vdW-DF2": 7.71}, "clean_slab_in_r²SCAN+rVV10": {"band_edges_from_the_vacuum_on_a_2x2_mesh_through_Gamma_eV": [-5.87, -3.91]}, "other_runs": "Those of the lone adatom, the clean slab and the other references are in this pair's record of two atoms, and each smaller cluster's in its own.", "run_times": ["relaxations with a learned potential, and not DFT, 4 runs (99 atoms): 1 to 11 s each on one shared H100.", "search for a cluster's structures on the learned potential PET-MAD-S v1.6.0 (99 atoms): 652 s on 8 vCPUs (AMD EPYC).", "search for a cluster's structures on the learned potential PET-OMat-S v1.0.0 (99 atoms): 587 s on 8 vCPUs (AMD EPYC).", "r²SCAN+rVV10 points of a first look at a cluster, in the DFT code, 11 runs (99 atoms): 157 to 653 s each on 8 vCPUs (AMD EPYC, Intel Xeon).", "r²SCAN+rVV10 points of a first look at a cluster (first steps chosen on PET-MAD-S v1.6.0, corrected to them), in the DFT code, 5 runs (99 atoms): 197 to 418 s each on 8 vCPUs (AMD EPYC, Intel Xeon).", "r²SCAN+rVV10 points of a first look at a cluster (first steps chosen on PET-OMat-S v1.0.0, corrected to them), in the DFT code (99 atoms): 254 s on 8 vCPUs (Intel Xeon).", "r²SCAN+rVV10 points that relax a cluster (first steps chosen on PET-MAD-S v1.6.0, corrected to them), in the DFT code, 2 runs (99 atoms): 138 to 344 s each on 8 vCPUs (Intel Xeon).", "r²SCAN+rVV10 points that relax a cluster, in the DFT code (99 atoms): 90 s on 8 vCPUs (Intel Xeon).", "r²SCAN+rVV10 points that relax a cluster, with the search for lower states (first steps chosen on PET-MAD-S v1.6.0, corrected to them), in the DFT code (99 atoms): 531 s on 16 vCPUs (AMD EPYC).", "r²SCAN+rVV10 points that relax a cluster, with the search for lower states, in the DFT code (99 atoms): 840 s on 16 vCPUs (AMD EPYC).", "PBEsol points that relax a cluster, with the search for lower states (first steps chosen on PET-MAD-S v1.6.0, corrected to them), in the DFT code (99 atoms): 295 s on 16 vCPUs (AMD EPYC).", "rev-vdW-DF2 points that relax a cluster, with the search for lower states (first steps chosen on PET-MAD-S v1.6.0, corrected to them), in the DFT code (99 atoms): 441 s on 16 vCPUs (Intel Xeon).", "r²SCAN+rVV10 single points of a cluster lifted off its slab, with the search for lower states, in the DFT code, 2 runs (3 atoms): 330 to 1,324 s each on 8 vCPUs (AMD EPYC, Intel Xeon).", "PBEsol points that relax a cluster, with the search for lower states, in the DFT code (99 atoms): 359 s on 16 vCPUs (AMD EPYC).", "rev-vdW-DF2 points that relax a cluster, with the search for lower states, in the DFT code (99 atoms): 494 s on 16 vCPUs (Intel Xeon)."]}